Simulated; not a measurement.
{"property": "cleavage with guests", "host": "RuAl", "host_structure": "B2", "plane": "(1 1 0)", "guest": "Ga on Al sites", "coverage": "1.99 per nm², which is 1 in 4 of the plane's own cells", "series": ["The cleavage of B2 RuAl on (1 1 0), with guests on Al sites, 1 in 4 cells", "The cleavage of B2 RuAl on (1 1 0), with Ga on Al sites"], "definition": "The guests lie in an ordered sheet at the cut. The work of separation is the energy to part the crystal at a cut, per unit area, and so is the sum of the two new faces' energies. The rigid one moves the two sides apart with no atom relaxed, and the traction is its slope with the opening. The relaxed work's change for each guest is the guest's energy on the new face less that in the crystal, which is the segregation energy in Rice and Wang's theory of embrittlement. A negative one weakens the crystal. The number of guests is fixed, as in a fast fracture, and every cell is neutral. The relaxed work takes them from their lowest form in the crystal to their lowest on a face, and the rigid one parts the crystal as it has relaxed around them. The rigid values are those of one cut. The cut one layer further along, or one that leaves the guests on the other half, can be weaker. Other defects of the same atoms in the crystal, such as an interstitial guest beside a vacancy, weren't searched, and may be lower. The z axis is the plane's normal, so a slab's upper face is (1 1 0).", "method": "r²SCAN in VASP 6.6.1 (a patched build), on 56 sites that are 14.8 Å thick, in a cell of 7.30 × 7.30 Å at 71°, with about 12.5 Å of vacuum once they're apart. The learned potential PET-MAD ranked the plane's cuts, of which r²SCAN's lowest was taken, and searched the clean faces for a reconstruction in this cell. It then relaxed the guest from the faces' outermost Al sites, and from each sort of Al site in the crystal, in 22 relaxations. r²SCAN relaxed the lowest forms, and every value and structure here is DFT's. In the crystal the plane's lattice and the cell's lean were held, and its height relaxed on the coarser mesh, so the traction at no opening isn't quite zero. The guest was given no moment of its own in its relaxations. In the guest's relaxations, the host's own atoms were given moments only on a face whose clean form has some. Proposed forms in which a layer peels off were left out, since in a metastable crystal they begin another phase. So were clean faces on which the search's heat or hard shakes had put an atom on another element's site, or sunk one metal below another, which takes diffusion. The slab's middle, with 8 of its atoms, was held as in the crystal. The rest was relaxed on 12 k-points, and the energy is on 32 k-points, with Methfessel–Paxton smearing of 0.2 eV and, where its faces differ, a dipole correction. A relaxation had that only if the slab has a gap and its two vacuum levels differ by over 1 eV. The closed cell has the same points in the plane, and its cut was opened by lengthening its third vector, with fewer points along that as it opens, which can move the curve's tail by up to 3% of the work. All values are from plane waves to 600 eV and the PAW datasets Ru_sv_GW, Al and Ga_h. Stresses were corrected for the basis's Pulay stress. Moments, parallel on each face, were tried on any d elements among the atoms that lose bonds. A magnetic state is given if it's over 4 meV lower, so where moments are just setting in, a traction can be too high by a few per cent of the peak. PBEsol, RPBE and r²SCAN+rVV10 repeated the key energies, and the traction at r²SCAN's peak, as single points on its structures, strained to their own lattices, but for r²SCAN+rVV10, which is on r²SCAN's. The other functionals had the starting moments of r²SCAN's magnetic states, and tried no others. Bader's charges are from critic2. Neighbours are listed out to 3.15 Å, or to 1.22 times the nearest one's distance if that is more, and gaps are those on the k-mesh. There is no spin–orbit coupling, zero-point motion or temperature.", "known_errors": "Values of this sort haven't been checked against measurements. In a few tests, a finer k-mesh, a thicker slab or single points in a second code, our DFT code, moved a guest's change in the relaxed work by about 0.01 eV, or under 1% of its cell's work. A harder search of 9 random cases moved none by over 0.01 eV. Those forms are included, but a face, or a guest on a site, may have a lower one too. The changes in the rigid work and the traction depend far more on the guest's form, and on how it lies to the cut: with N in AlN, two equally low forms give the first as 0.0 and −1.0 eV. ", "doubts": ["Some of these results are doubtful; see the notes after them."], "change_in_the_relaxed_work_eV_per_guest": {"r2SCAN": -0.44, "PBEsol": -0.39, "RPBE": -0.46, "r2SCAN+rVV10": -0.41}, "agreement_on_that_change": "The methods agree on the sign. They span 0.07 eV, or 16% of their mean size.", "change_in_the_relaxed_work_percent": {"r2SCAN": -2.9, "PBEsol": -2.5, "RPBE": -3.5, "r2SCAN+rVV10": -2.4}, "change_in_the_rigid_work_eV_per_guest": {"r2SCAN": -0.42, "PBEsol": -0.36, "RPBE": -0.43, "r2SCAN+rVV10": -0.39}, "change_in_the_peak_traction_percent": {"r2SCAN": -2.5, "PBEsol": -1.9, "RPBE": -2.7, "r2SCAN+rVV10": -2.2}, "agreement_on_the_traction's_change": "The methods agree on the sign. They span 0.8 percentage points, or 34% of their mean size.", "relaxed_work_of_separation_J_per_m2": {"with_guests": {"r2SCAN": 4.73, "PBEsol": 4.94, "RPBE": 3.98, "r2SCAN+rVV10": 5.3}, "clean": {"r2SCAN": 4.87, "PBEsol": 5.06, "RPBE": 4.12, "r2SCAN+rVV10": 5.44}}, "peak_traction_GPa": {"with_guests": {"r2SCAN": 34.4, "PBEsol": 34.2, "RPBE": 29.3, "r2SCAN+rVV10": 35.8}, "clean": {"r2SCAN": 35.3, "PBEsol": 34.9, "RPBE": 30.1, "r2SCAN+rVV10": 36.6}}, "cut": {"bonds_broken_in_the_cell": "16 Ru–Al of 2.58 Å, 8 Ru–Ru of 2.98 Å, 8 Al–Al of 2.98 Å", "outermost_atoms": "4 Ru + 4 Al on both faces", "gap_between_its_atomic_planes_ang": 2.11}, "perfect_crystal_r2SCAN": {"space_group": "Pm-3m (221)", "conventional_cell_to_which_the_indices_refer": {"a_ang": 2.981}, "atoms": [{"element": "Ru", "neighbours_ang": "8 Al at 2.582, 6 Ru at 2.981", "bader_charge_e": -2.05}, {"element": "Al", "neighbours_ang": "8 Ru at 2.582, 6 Al at 2.981", "bader_charge_e": 2.05}]}, "guest_in_the_crystal_r2SCAN": {"distance_from_the_cut's_middle_ang": 1.06, "neighbours_ang": "8 Ru at 2.573, 6 Al at 3.003", "bader_charge_e": 0.45, "expansion_along_the_normal_ang": 0.01, "starts_on_the_coarser_mesh": [{"start": "one of the search's", "ended": "as the one given"}], "structure": {"cell_ang": [[5.962, -4.216, 0.0], [5.962, 4.216, 0.0], [0.0, -2.108, 14.763]], "atoms_ang": ["Ru 0.002 2.108 1.057", "Al -1.490 0.014 1.069", "Ru 0.002 4.216 3.166", "Al -1.490 2.108 3.164", "Ru -0.001 6.324 5.272", "Al -1.490 4.215 5.272", "Ru 0.000 8.432 7.383", "Al -1.490 6.324 7.382", "Ru 0.002 10.540 9.487", "Al -1.490 8.432 9.489", "Ru -0.003 12.647 11.606", "Al -1.490 10.525 11.585", "Ru -0.004 14.744 13.709", "Ru 2.984 2.108 1.048", "Al 1.491 0.000 1.054", "Ru 2.979 4.215 3.166", "Al 1.492 2.108 3.163", "Ru 2.981 6.324 5.271", "Al 1.491 4.216 5.274", "Ru 2.982 8.431 7.381", "Al 1.491 6.323 7.379", "Ru 2.979 10.539 9.488", "Al 1.492 8.431 9.491", "Ru 2.979 12.647 11.596", "Al 1.491 10.539 11.599", "Ru 2.985 14.766 13.708", "Al 1.515 12.647 13.708", "Ru 5.959 2.108 1.048", "Al 4.471 -0.014 1.068", "Ru 5.964 4.215 3.166", "Al 4.471 2.108 3.162", "Ru 5.962 6.324 5.271", "Al 4.471 4.217 5.273", "Ru 5.961 8.431 7.381", "Al 4.471 6.323 7.380", "Ru 5.964 10.539 9.488", "Al 4.471 8.431 9.491", "Ru 5.964 12.647 11.596", "Al 4.471 10.553 11.586", "Ru 5.958 14.766 13.708", "Al 4.471 12.647 13.708", "Ru 8.941 2.108 1.057", "Al 7.452 0.000 1.054", "Ru 8.941 4.216 3.166", "Al 7.451 2.108 3.163", "Ru 8.944 6.324 5.272", "Al 7.452 4.216 5.274", "Ru 8.943 8.432 7.383", "Al 7.452 6.323 7.379", "Ru 8.941 10.540 9.487", "Al 7.451 8.431 9.491", "Ru 8.946 12.647 11.606", "Al 7.452 10.539 11.599", "Ru 8.947 14.744 13.709", "Al 7.428 12.647 13.708", "Ga -1.490 12.647 13.708"]}}, "guest_on_a_face_r2SCAN": {"face": "upper", "height_over_the_host's_outermost_atom_ang": 0.08, "neighbours_ang": "4 Ru at 2.570, 2 Ru at 2.631, 2 Al at 3.015, 2 Al at 3.042", "bader_charge_e": 0.28, "moment_muB": -0.01, "work_function_eV": {"upper_face": 4.76, "lower_face": 4.8}, "moment_muB_per_cell": 2.9, "starts_on_the_coarser_mesh": [{"start": "one of the search's", "ended": "as the one given"}], "structure": {"cell_ang": [[5.962, -4.216, 0.0], [5.962, 4.216, 0.0], [0.0, 0.0, 25.1]], "atoms_ang": ["Ru 0.000 2.108 6.253", "Al -1.490 0.000 6.297", "Ru 0.001 4.216 8.374", "Al -1.490 2.108 8.352", "Ru 0.000 6.323 10.460", "Al -1.490 4.216 10.465", "Ru 0.000 8.431 12.574", "Al -1.490 6.323 12.574", "Ru 0.001 10.540 14.686", "Al -1.490 8.431 14.678", "Ru -0.010 12.647 16.790", "Al -1.490 10.529 16.781", "Ru -0.001 14.740 18.883", "Ru 2.981 2.108 6.253", "Al 1.490 0.000 6.296", "Ru 2.981 4.216 8.375", "Al 1.491 2.108 8.353", "Ru 2.981 6.324 10.460", "Al 1.491 4.216 10.466", "Ru 2.981 8.431 12.574", "Al 1.491 6.323 12.574", "Ru 2.980 10.538 14.686", "Al 1.497 8.431 14.685", "Ru 2.979 12.647 16.767", "Al 1.491 10.539 16.788", "Ru 2.982 14.770 18.883", "Al 1.523 12.647 18.849", "Ru 5.962 2.108 6.253", "Al 4.472 0.000 6.297", "Ru 5.962 4.216 8.375", "Al 4.472 2.107 8.352", "Ru 5.962 6.324 10.460", "Al 4.472 4.216 10.466", "Ru 5.962 8.431 12.574", "Al 4.472 6.323 12.574", "Ru 5.963 10.538 14.686", "Al 4.472 8.431 14.685", "Ru 5.964 12.647 16.767", "Al 4.472 10.549 16.781", "Ru 5.961 14.770 18.883", "Al 4.472 12.647 18.838", "Ru 8.943 2.108 6.253", "Al 7.453 0.000 6.296", "Ru 8.943 4.216 8.374", "Al 7.453 2.108 8.353", "Ru 8.943 6.323 10.460", "Al 7.452 4.216 10.466", "Ru 8.943 8.431 12.574", "Al 7.453 6.323 12.574", "Ru 8.942 10.540 14.686", "Al 7.447 8.431 14.685", "Ru 8.954 12.647 16.790", "Al 7.453 10.539 16.788", "Ru 8.944 14.740 18.883", "Al 7.421 12.647 18.849", "Ga -1.490 12.647 18.965"]}}, "clean_slab_r2SCAN": {"work_function_eV": 4.8, "moment_muB_per_cell": 2.61, "largest_move_from_the_crystal's_sites_ang": 0.04}, "rigid_opening_with_guests_r2SCAN": {"columns": ["opening_ang", "energy_J_per_m2", "traction_GPa", "largest_moment_muB"], "rows": ["0 | 0.0 | 0.1 | –", "0.25 | 0.385 | 26.9 | –", "0.45 | 1.005 | 33.9 | –", "0.52 | 1.243 | 34.4 | –", "0.65 | 1.679 | 33.2 | 0.3", "0.9 | 2.453 | 28.3 | 0.36", "1.4 | 3.554 | 16.3 | 0.38", "2.2 | 4.366 | 5.77 | 0.37", "apart | 4.741 | – | 0.36"]}, "rigid_opening_clean_r2SCAN": {"columns": ["opening_ang", "energy_J_per_m2", "traction_GPa", "largest_moment_muB"], "rows": ["0 | 0.0 | 0.04 | –", "0.25 | 0.389 | 27.1 | –", "0.45 | 1.019 | 34.6 | –", "0.53 | 1.299 | 35.3 | –", "0.65 | 1.712 | 34.2 | 0.27", "0.9 | 2.511 | 29.4 | 0.34", "1.4 | 3.653 | 16.9 | 0.35", "2.2 | 4.492 | 5.88 | 0.33", "apart | 4.876 | – | 0.32"]}, "notes_on_the_results": {"doubts": ["From either of two starts, a single point for PBEsol's value kept under half the moments of the state that it repeats, so it may be another magnetic state's.", "From either of two starts, a single point for RPBE's value kept under half the moments of the state that it repeats, so it may be another magnetic state's.", "r²SCAN gave the host's atoms at the faces moments of up to 0.36 μB, though the crystal isn't a magnet. It tends to overstate metals' magnetism."]}, "run_times": ["r²SCAN relaxation of the crystal, in VASP (2 atoms): 242 s on 16 vCPUs (AMD EPYC).", "a search of cuts and their faces on the learned potential PET-MAD (14 atoms): 96 s on 16 vCPUs (AMD EPYC).", "r²SCAN relaxation of a slab, in VASP, 2 runs (14 atoms): 678 to 755 s each on 16 vCPUs (AMD EPYC, Intel Xeon).", "r²SCAN relaxation of a slab, from a shake, in VASP (14 atoms): 1,520 s on 16 vCPUs (AMD EPYC).", "a search of faces in a wider cell on the learned potential PET-MAD (56 atoms): 302 s on 16 vCPUs (AMD EPYC).", "r²SCAN relaxation of a slab, in VASP, 2 runs (56 atoms): 4,438 to 8,194 s each on 32 vCPUs (AMD EPYC, Intel Xeon).", "r²SCAN relaxation of a slab, from a shake, in VASP (56 atoms): 13,866 s on 32 vCPUs (AMD EPYC).", "a search of a guest's sites on the learned potential PET-MAD (56 atoms): 106 s on 16 vCPUs (Intel Xeon).", "r²SCAN single point of the closed cell, in VASP, 3 runs (56 atoms): 1,090 to 3,272 s each on 32 vCPUs (AMD EPYC).", "r²SCAN single point of a slab, in VASP, 6 runs (56 atoms): 4,129 to 11,036 s each on 32 vCPUs (AMD EPYC, Intel Xeon).", "r²SCAN single point of a partly opened cut, in VASP, 14 runs (56 atoms): 2,620 to 9,439 s each on 32 vCPUs (AMD EPYC, Intel Xeon).", "PBEsol relaxation of the crystal, in VASP (2 atoms): 28 s on 16 vCPUs (AMD EPYC).", "PBEsol single point of the closed cell, in VASP, 2 runs (56 atoms): 920 to 1,195 s each on 32 vCPUs (AMD EPYC, Intel Xeon).", "PBEsol single point of a slab, in VASP, 8 runs (56 atoms): 2,849 to 6,597 s each on 32 vCPUs (AMD EPYC, Intel Xeon).", "PBEsol single point of a partly opened cut, in VASP, 2 runs (56 atoms): 1,486 to 1,705 s each on 32 vCPUs (AMD EPYC).", "RPBE relaxation of the crystal, in VASP (2 atoms): 31 s on 16 vCPUs (AMD EPYC).", "RPBE single point of the closed cell, in VASP, 2 runs (56 atoms): 760 to 1,529 s each on 32 vCPUs (Intel Xeon).", "RPBE single point of a slab, in VASP, 8 runs (56 atoms): 4,161 to 8,494 s each on 32 vCPUs (AMD EPYC, Intel Xeon).", "RPBE single point of a partly opened cut, in VASP, 2 runs (56 atoms): 1,496 to 1,634 s each on 32 vCPUs (AMD EPYC).", "r²SCAN+rVV10 single point of the closed cell, in VASP, 2 runs (56 atoms): 1,546 to 1,974 s each on 32 vCPUs (Intel Xeon).", "r²SCAN+rVV10 single point of a slab, in VASP, 6 runs (56 atoms): 3,779 to 15,294 s each on 32 vCPUs (AMD EPYC, Intel Xeon).", "r²SCAN+rVV10 single point of a partly opened cut, in VASP, 2 runs (56 atoms): 1,692 to 3,067 s each on 32 vCPUs (AMD EPYC, Intel Xeon).", "r²SCAN relaxation of the crystal with its guest, in VASP (56 atoms): 2,449 s on 32 vCPUs (AMD EPYC)."]}